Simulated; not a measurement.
{"formula": "La5Al2Ge2", "space_group": "Cmce", "property": "Bader charges", "method": {"name": "r²SCAN, with Bader's analysis of the density", "program": "our DFT code", "known_error": "In our tests on over 100 crystals, our DFT code's and VASP's mean charges of an element differed by 0.01 e in the median, and by about 0.3 e at most, in perchlorates, where our DFT code's match a calculation with all the electrons."}, "notes": ["Sites are numbered by element in the order of the structure's list, and are given only where an element's atoms differ by 0.05 e or more.", "A Bader charge is not an oxidation state: in a salt it's usually smaller, and in an alloy it also counts how the atoms share the space.", "Our own script averages the atoms' charges, and gives any maximum of the density on a bond between two like atoms of a non-metal or metalloid to those atoms.", "Electrons between the atoms, as in an electride, count as an atom's unless the density has a maximum there."], "values": {"mean_charges_e": {"La": 1.29, "Al": -1.36, "Ge": -1.87}, "charges_of_unlike_sites_e": {"La1": 1.15, "La2": 1.33}, "mean_basin_volumes_Å3": {"La": 26.3, "Al": 34.1, "Ge": 36.5}}, "structure": {"cell": {"a": 16.199, "b": 8.165, "c": 8.258}, "sites": [["La", "4a", 0, 0, 0], ["La", "16g", 0.1485, 0.1735, 0.331], ["Al", "8f", 0, 0.1118, 0.6124], ["Ge", "8d", 0.1982, 0, 0]], "relaxed_in": "r²SCAN", "starting_structure": "a guess, made by putting other elements into a known structure and scaling its cell"}, "ground_state": {"method": "r²SCAN", "program": "our DFT code", "energy_above_hull_meV_per_atom": 66, "magnetic_order": "none"}, "run_times": {"this_property": ["Our DFT code, r²SCAN single point with Bader charges (18 atoms, 180 k-points): 22 s on 16 vCPUs (Intel Xeon)."]}}